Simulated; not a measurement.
{"formula": "Hf4AgSi4", "space_group": "C2/m", "property": "plasma frequency and Fermi velocity", "method": {"name": "r²SCAN", "program": "The DFT code and BoltzTraP2 26.3.1", "known_error": "In our tests on 28 metals, its plasma frequencies missed the measured ones by 13% in the median and were mostly too high, most of all in the magnets Fe and FeSn, at 1.7 and 2.6 times the measured."}, "notes": ["BoltzTraP2 interpolated the bands from 1009 irreducible k-points. The sums over the Fermi surface are at 300 K, without spin–orbit coupling. The plasma frequency is Drude's, unscreened. All electrons are taken to have one mean free path λ, which isn't calculated. Correlations that make electrons heavier are left out."], "structure": {"cell": {"a": 9.741, "b": 3.823, "c": 8.809, "beta": 110.93}, "sites": [["Hf", "4i", 0.1061, 0, 0.3837], ["Hf", "4i", 0.2467, 0, 0.8369], ["Ag", "2a", 0, 0, 0], ["Si", "4i", 0.3822, 0, 0.3889], ["Si", "4i", 0.4565, 0, 0.16]], "relaxed_in": "r²SCAN", "starting_structure": "a guess, made by putting other elements into another crystal's structure, and relaxing or resizing it with learned potentials"}, "values": {"plasma_frequency_eV": 3.2, "rms_fermi_velocity_1e5_m_per_s": 4.58, "resistivity_times_mean_free_path_1e-16_ohm_m2": 23.1, "lowest_plasma_frequency_eV": 3.06, "highest_plasma_frequency_eV": 3.44, "resistivity_times_mean_free_path_along_best_axis_1e-16_ohm_m2": 20.1, "resistivity_times_mean_free_path_along_worst_axis_1e-16_ohm_m2": 25.3}, "ground_state": {"method": "r²SCAN", "program": "dft", "energy_above_hull_meV_per_atom": 73, "magnetic_order": "none"}, "notes_on_the_results": {"notes": ["The plasma frequency is 3.44 eV at 13° from a, 3.09 at 13° from the normal to the ab plane and 3.06 along b, with a root mean square of 3.20. On their own k-mesh, these sums have 0.32 states per eV and atom at the Fermi level.", "The resistivity times λ is 20.1 × 10⁻¹⁶ Ω m² along a, 24.5 along b and 25.3 normal to the ab plane, with a harmonic mean of 23.1."]}, "run_times": {"this_property": ["r²SCAN single point with band energies, 5 runs (9 atoms, 288 k-points): from 11 s (bands at 404 k-points) to 20 s (bands at 320 k-points) on 16 vCPUs, summing to 78 s.", "BoltzTraP2, band interpolation and Boltzmann transport, 3 runs (9 atoms, 4 bands): from 3 s (134 irreducible k-points) to 5 s (1,009 irreducible k-points) on 4 vCPUs (Intel Xeon), summing to 11 s.", "Together these used 22 vCPU-minutes."]}}